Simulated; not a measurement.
{"series": "Adsorption of compounds of Ru on amorphous InGaZnO₄ with 6.9 OH per nm²", "what_changes": "the ligands", "about": "These values are gathered from the members' own records, and the series may have further members that aren't given here. A pair of members is compared in the methods that have both. The methods disagree on it if two put it in opposite orders, each by more than any stated margin, and it's otherwise too close to tell if one is within that margin. Signs are counted likewise. A percentage is null where the mean size is within the margin. Agreement between methods doesn't show that they're right.", "quantities": [{"quantity": "adsorption energy, in eV", "methods_and_checks": ["Plane-wave PAW DFT, with one adsorbate in a periodic slab's cell. A learned potential proposed the poses, r²SCAN+rVV10 relaxed the best, and the other functionals took its lowest structure, which they relaxed again on metals and left as it was elsewhere, so another form may be lower in them. Each value is for the lowest structure found in which the adsorbate stays whole, counted from the clean slab and the free adsorbate, and is negative for binding. A member that reacted in every start, or in effect in its lowest structure, is missing. Reactions weren't searched for and no barrier was calculated, so a member with no remark on a lower product may be only metastable too. Members can also differ in their cell, as each one's coverage shows, and unlike surfaces in their slab's thickness and in how fully they're ended."], "members": [{"member": "RuO4", "note": "0.9 per nm²; Ru bonded to the surface's O at 2.38 Å, hydrogen-bonded, reaching below the outermost atoms; counted from a metastable form of the clean slab; its class is unchecked against measurements", "r²SCAN+rVV10": -0.92, "rev-vdW-DF2": -0.64, "RPBE-D3": -0.67, "HSE06-D3": -0.83, "ωB97M-V": -0.74}, {"member": "RuCp2", "note": "0.9 per nm²; no bond to the surface; counted from a metastable form of the clean slab; its class is unchecked against measurements", "r²SCAN+rVV10": -0.99, "rev-vdW-DF2": -0.82, "RPBE-D3": -0.93, "HSE06-D3": -1.07, "ωB97M-V": -1.01}, {"member": "Ru(EtCp)2", "note": "0.9 per nm²; no bond to the surface; counted from a metastable form of the clean slab; its class is unchecked against measurements", "r²SCAN+rVV10": -1.28, "rev-vdW-DF2": -1.08, "RPBE-D3": -1.2, "HSE06-D3": -1.38, "ωB97M-V": -1.31}], "agreement": {"margin": 0.05, "all methods": {"on_each_member's_sign": {"agree": 3, "disagree": 0}, "on_each_pair's_order": {"agree": 3, "disagree": 0}}, "rev-vdW-DF2 against r²SCAN+rVV10": {"on_each_member's_sign": {"agree": 3, "disagree": 0}, "on_each_pair's_order": {"agree": 3, "disagree": 0}, "mean_difference": 0.217, "mean_absolute_difference_as_percent_of_the_mean_size": 20.4, "mean_absolute_difference_in_changes_between_members_as_percent_of_their_mean_size": 30.6}, "RPBE-D3 against r²SCAN+rVV10": {"on_each_member's_sign": {"agree": 3, "disagree": 0}, "on_each_pair's_order": {"agree": 3, "disagree": 0}, "mean_difference": 0.13, "mean_absolute_difference_as_percent_of_the_mean_size": 12.2, "mean_absolute_difference_in_changes_between_members_as_percent_of_their_mean_size": 52.8}, "HSE06-D3 against r²SCAN+rVV10": {"on_each_member's_sign": {"agree": 3, "disagree": 0}, "on_each_pair's_order": {"agree": 3, "disagree": 0}, "mean_difference": -0.03, "mean_absolute_difference_as_percent_of_the_mean_size": 8.5, "mean_absolute_difference_in_changes_between_members_as_percent_of_their_mean_size": 52.8}, "ωB97M-V against r²SCAN+rVV10": {"on_each_member's_sign": {"agree": 3, "disagree": 0}, "on_each_pair's_order": {"agree": 3, "disagree": 0}, "mean_difference": 0.0433, "mean_absolute_difference_as_percent_of_the_mean_size": 7.2, "mean_absolute_difference_in_changes_between_members_as_percent_of_their_mean_size": 58.3}}}]}